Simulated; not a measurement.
{"title": "Ordered monolayers of R–PO(OH)₂ (R = octadecyl) on bare tetragonal SrTiO₃(001), SrO-ended", "method": "Plane-wave PAW DFT in VASP 6.6.1, at 0 K with no vibrations. rev-vdW-DF2 relaxed the structures, and r²SCAN+rVV10, optB88-vdW and BEEF-vdW are single points on those. The three vdW-DFs use VASP's recommended PAW datasets at 500 eV, and r²SCAN+rVV10 harder ones at 600 eV. The single points have real-space projectors, a dipole correction and on a metal a finer mesh of k-points than the relaxations. Smearing is Gaussian, of 0.15 eV on a metal and otherwise 0.03, and energies are extrapolated to none. At each density, rigid molecules with extended chains were packed from random starts, the learned potential PET-MAD-S with D3 relaxed and varied the best of those, and DFT relaxed the lowest few. The free molecule is the lowest of up to four conformers, with its chain extended. A second search on the potential began from the lowest arrangements of the heads and their protons that it had found with ethyl tails.", "known_errors": "This kind of calculation missed our marks against measured monolayers, each of which was compared at its measured density, or else at the one with the lowest energy per molecule. For 33 layers the change of work function was off by 0.5 to 0.6 eV (69 to 87%, by the functional), mostly too negative, which is about as poor as guessing one value. Only 8 of those were measured from a clean face, and there rev-vdW-DF2 was off by 0.4 eV (56%). The tilts of 22 were off by 23° (109%), mostly too large. The thicknesses of 13 were off by 18%, and the densities of 18 by 19%, both mostly too small. The energies are unchecked. A second, harder search of 55 random layers found a packing over 0.1 eV lower for 3 of them, by up to 0.3 eV (16%). It moved their changes of work function, which depend strongly on the packing, by about 0.14 eV (12%) on average, and by up to 1.6 eV. Finer k-points moved 16 layers' energies by at most 0.02 eV (0.3% on average). The layer is a perfect crystal with at most three molecules in its cell, on a flat face. So small a cell can space the heads unevenly, which overstates a layer's crowding. A real layer has disordered chains, domains and pinholes, and may rebuild the face, as thiolates do on Cu, Ag and Au by binding adatoms. The search started from the stated form of the head, with acidic protons free to move, so another form may be lower. No barrier to forming the layer, or to its falling apart, was calculated. The energies leave out the entropy that a gas loses on binding, and any solvent, so they don't by themselves say which density forms. ", "face": {"name": "bare tetragonal SrTiO₃(001), SrO-ended", "made": "The slab was cut from the bulk crystal, with 5 planes, of which the lowest 2 are held. Its back is bare and relaxed. It keeps the lattice constants of r²SCAN+rVV10, and was relaxed again in each layer's own cell.", "caveat": "This slab is the plain cut of the crystal's low-temperature form, and leaves out any reconstruction of the real face.", "known_error": "This slab is thin: with four more planes, one layer's change of work function grew by 0.29 eV (12%), and the energy moved by at most 0.05 eV (4%). "}, "molecule": {"formula": "C₁₈H₃₉O₃P", "smiles": "OP(=O)(O)CCCCCCCCCCCCCCCCCC", "R": "octadecyl"}, "equation": "R–PO(OH)₂ → RPO₃H* + H*", "notation": "* marks what is on the face, and a negative energy is downhill from the clean face and the gas. The H* is on one of the face's anions. A tilt is from the face's normal, and the thickness runs from the clean face's highest atom to each molecule's highest, both other than H, and is averaged over the cell's molecules. The change of work function is that of the vacuum level over the face, against that under the slab. It leaves out band bending.", "layers": [{"molecules_per_nm²": 4.95, "area_per_molecule_Å²": 20.2, "molecules_in_the_cell": 3, "k_points": "3×2", "energy_of_the_equation_per_molecule_eV": {"rev-vdW-DF2": -4.17, "r²SCAN+rVV10": -4.43, "optB88-vdW": -4.98, "BEEF-vdW": -3.46}, "energy_per_area_in_rev-vdW-DF2_eV_per_nm²": -20.7, "change_of_work_function_eV": {"rev-vdW-DF2": 1.82, "r²SCAN+rVV10": 2.03, "optB88-vdW": 1.86, "BEEF-vdW": 1.99}, "tilt_of_each_tail_degrees": [30, 30, 31], "thickness_Å": 23.2, "gauche_bonds_within_the_cell's_tails": 0, "each_molecule's_bonds_to_the_face_Å": ["O–Sr 2.57, O–Sr 2.61, O–Sr 2.66, O–Sr 2.73, O–Sr 3.03", "O–Sr 2.58, O–Sr 2.61, O–Sr 3.01", "O–Sr 2.58, O–Sr 2.63, O–Sr 2.77"], "packings_relaxed_with_the_potential": 480, "DFT's_other_packings_above_it_eV_per_molecule": [0.0, 0.03, 0.16]}, {"molecules_per_nm²": 3.3, "area_per_molecule_Å²": 30.3, "molecules_in_the_cell": 1, "k_points": "3×3", "energy_of_the_equation_per_molecule_eV": {"rev-vdW-DF2": -4.56, "r²SCAN+rVV10": -4.8, "optB88-vdW": -5.39, "BEEF-vdW": -4.17}, "energy_per_area_in_rev-vdW-DF2_eV_per_nm²": -15.1, "change_of_work_function_eV": {"rev-vdW-DF2": 1.54, "r²SCAN+rVV10": 1.7, "optB88-vdW": 1.57, "BEEF-vdW": 1.69}, "tilt_of_each_tail_degrees": [55], "thickness_Å": 16.2, "gauche_bonds_within_the_cell's_tails": 0, "each_molecule's_bonds_to_the_face_Å": ["O–Sr 2.39, O–Sr 2.50, O–Sr 2.57, O–Sr 2.77, O–Sr 3.06"], "packings_relaxed_with_the_potential": 239, "DFT's_other_packings_above_it_eV_per_molecule": [0.21, 0.29], "notes_on_the_results": {"doubts": ["Protons moved as it relaxed. In each cell the molecules have given 2 to the face, where by the equation they give 1. The values are of the relaxed structure.", "One of the face's Sr has moved by 2.2 Å under the layer, and the values include that change of the face."]}}, {"molecules_per_nm²": 2.2, "area_per_molecule_Å²": 45.4, "molecules_in_the_cell": 2, "k_points": "2×2", "energy_of_the_equation_per_molecule_eV": {"rev-vdW-DF2": -4.64, "r²SCAN+rVV10": -4.93, "optB88-vdW": -5.39, "BEEF-vdW": -4.35}, "energy_per_area_in_rev-vdW-DF2_eV_per_nm²": -10.2, "change_of_work_function_eV": {"rev-vdW-DF2": 1.93, "r²SCAN+rVV10": 2.1, "optB88-vdW": 1.96, "BEEF-vdW": 2.05}, "tilt_of_each_tail_degrees": [69, 65], "thickness_Å": 12.4, "gauche_bonds_within_the_cell's_tails": 0, "each_molecule's_bonds_to_the_face_Å": ["O–Sr 2.56, O–Sr 2.57, O–Sr 2.60, O–Sr 2.67, O–Sr 2.68", "O–Sr 2.51, O–Sr 2.58, O–Sr 2.62, O–Sr 2.66, O–Sr 2.66"], "packings_relaxed_with_the_potential": 476, "DFT's_other_packings_above_it_eV_per_molecule": [0.01, 0.02, 0.04], "notes_on_the_results": {"doubts": ["Protons moved as it relaxed. In each cell the molecules have given 4 to the face, where by the equation they give 2. The values are of the relaxed structure.", "One of the face's Sr has moved by 1.2 Å under the layer, and the values include that change of the face."]}}], "between_the_densities": {"molecules_per_nm²_with_the_lowest_energy_per_molecule": {"rev-vdW-DF2": 2.2, "r²SCAN+rVV10": 2.2, "optB88-vdW": 3.3, "BEEF-vdW": 2.2}, "one_density_is_within_0.05_eV_of_the_lowest_in_every_method": true, "energy_of_each_added_molecule_eV": {"from 2.20 to 3.30 per nm²": {"rev-vdW-DF2": -4.4, "r²SCAN+rVV10": -4.5, "optB88-vdW": -5.4, "BEEF-vdW": -3.8}, "from 3.30 to 4.95 per nm²": {"rev-vdW-DF2": -3.4, "r²SCAN+rVV10": -3.7, "optB88-vdW": -4.2, "BEEF-vdW": -2.0}}, "note": "An added molecule's energy is a small difference between two layers, which magnifies their errors several times."}, "structure_of_one_layer": {"molecules_per_nm²": 4.95, "cell_Å": [[5.502, 0.0, 0.0], [0.0, 11.005, 0.0], [0.0, 0.0, 54.0]], "atoms_Å": ["Sr 2.75 0.00 1.19 held", "Sr 5.50 2.75 1.19 held", "O 5.50 0.00 1.00 held", "O 2.75 2.75 1.00 held", "Ti 2.75 2.75 2.92 held", "Ti 5.50 0.00 2.92 held", "O 1.31 1.44 2.95 held", "O 4.19 4.06 2.96 held", "O 4.06 1.31 2.96 held", "O 1.44 4.19 2.95 held", "Sr 5.49 2.77 4.99", "Sr 2.74 -0.04 5.01", "O 2.66 2.73 4.99", "O 0.08 0.03 4.99", "Ti 5.48 -0.04 6.88", "Ti 2.75 2.75 6.91", "O 3.97 4.26 6.90", "O 1.50 1.24 7.17", "O 1.19 3.97 7.08", "O 4.26 1.52 6.89", "Sr 2.69 -0.27 8.99", "Sr 5.49 2.64 8.91", "O 5.20 -0.06 9.04", "O 3.00 2.90 8.95", "Sr 2.75 5.50 1.19 held", "Sr 5.50 8.26 1.19 held", "O 5.50 5.50 1.00 held", "O 2.75 8.25 1.00 held", "Ti 2.75 8.26 2.92 held", "Ti 5.50 5.50 2.92 held", "O 1.31 6.94 2.95 held", "O 4.19 9.57 2.96 held", "O 4.06 6.82 2.96 held", "O 1.44 9.69 2.95 held", "Sr 5.53 8.27 4.97", "Sr 2.76 5.54 4.97", "O 2.70 8.31 4.89", "O 0.05 5.41 4.93", "Ti 5.49 5.51 6.85", "Ti 2.75 8.17 6.97", "O 4.00 9.78 6.89", "O 1.51 6.71 6.85", "O 1.23 9.51 7.04", "O 4.28 7.00 6.72", "Sr 2.76 5.50 9.18", "Sr 5.46 8.30 9.10", "O 5.31 5.81 8.87", "O 2.88 8.14 8.76", "O 3.94 9.03 11.16", "P 2.49 8.45 11.60", "O 1.43 9.35 10.97", "O 2.32 6.98 11.25", "C 2.65 8.56 13.41", "C 1.52 7.95 14.23", "C 1.75 8.10 15.74", "C 0.62 7.49 16.56", "C 0.75 7.68 18.07", "C -0.43 7.07 18.82", "C -0.36 7.22 20.34", "C -1.57 6.59 21.04", "C -1.53 6.69 22.56", "C -2.74 6.04 23.24", "C -2.71 6.12 24.76", "C -3.92 5.46 25.42", "C -3.89 5.54 26.95", "C -5.10 4.88 27.62", "C -5.05 4.97 29.14", "C -6.26 4.34 29.84", "C -6.20 4.45 31.36", "C -7.43 3.88 32.06", "H 6.37 6.62 11.69", "H 3.60 8.01 13.61", "H 2.83 9.61 13.68", "H 0.55 8.42 13.96", "H 1.42 6.88 13.98", "H 2.71 7.61 16.01", "H 1.87 9.17 16.00", "H -0.34 7.93 16.22", "H 0.55 6.40 16.34", "H 1.69 7.21 18.42", "H 0.83 8.75 18.31", "H -1.37 7.53 18.46", "H -0.51 5.99 18.57", "H -0.29 8.29 20.61", "H 0.57 6.75 20.72", "H -1.63 5.52 20.75", "H -2.49 7.06 20.67", "H -1.47 7.76 22.86", "H -0.60 6.22 22.94", "H -3.66 6.52 22.86", "H -2.80 4.98 22.93", "H -1.78 5.64 25.13", "H -2.65 7.18 25.07", "H -3.98 4.40 25.11", "H -4.85 5.94 25.05", "H -3.83 6.60 27.26", "H -2.96 5.06 27.32", "H -6.02 5.36 27.25", "H -5.16 3.82 27.31", "H -4.12 4.48 29.51", "H -4.97 6.03 29.44", "H -6.34 3.27 29.55", "H -7.18 4.82 29.47", "H -5.29 3.94 31.73", "H -6.08 5.52 31.64", "H -8.35 4.41 31.74", "H -7.57 2.81 31.81", "H -7.36 3.96 33.15", "O 3.51 0.47 11.79", "P 2.22 1.27 11.98", "O 2.54 2.68 12.60", "O 1.49 1.40 10.61", "C 1.01 0.60 13.14", "C 1.23 0.82 14.64", "C 0.02 0.30 15.43", "C 0.10 0.51 16.94", "C -1.11 -0.07 17.67", "C -1.08 0.11 19.19", "C -2.27 -0.54 19.90", "C -2.25 -0.38 21.42", "C -3.43 -1.06 22.11", "C -3.42 -0.91 23.63", "C -4.59 -1.61 24.32", "C -4.60 -1.47 25.84", "C -5.76 -2.19 26.51", "C -5.77 -2.05 28.04", "C -6.94 -2.77 28.70", "C -6.97 -2.64 30.22", "C -8.16 -3.35 30.86", "C -8.21 -3.22 32.39", "H 3.03 3.37 12.01", "H 0.05 1.06 12.83", "H 0.88 -0.46 12.90", "H 2.15 0.31 14.98", "H 1.38 1.90 14.85", "H -0.89 0.80 15.04", "H -0.12 -0.77 15.22", "H 1.03 0.05 17.33", "H 0.18 1.59 17.17", "H -2.03 0.39 17.27", "H -1.19 -1.15 17.44", "H -0.14 -0.33 19.59", "H -1.04 1.19 19.44", "H -2.30 -1.62 19.65", "H -3.21 -0.11 19.50", "H -2.25 0.70 21.67", "H -1.30 -0.79 21.82", "H -3.43 -2.14 21.85", "H -4.38 -0.65 21.71", "H -2.47 -1.31 24.04", "H -3.44 0.17 23.90", "H -5.55 -1.22 23.91", "H -4.58 -2.69 24.05", "H -4.62 -0.39 26.11", "H -3.64 -1.86 26.25", "H -5.74 -3.26 26.24", "H -6.72 -1.80 26.11", "H -4.82 -2.44 28.44", "H -5.81 -0.97 28.31", "H -7.89 -2.39 28.28", "H -6.91 -3.85 28.43", "H -7.00 -1.56 30.50", "H -6.03 -3.04 30.65", "H -9.10 -2.96 30.43", "H -8.13 -4.42 30.59", "H -7.30 -3.63 32.85", "H -8.28 -2.16 32.68", "H -9.07 -3.75 32.81", "O 3.86 4.42 11.25", "P 5.25 4.78 11.75", "O 6.34 4.29 10.77", "O 5.38 6.36 11.86", "C 5.41 4.16 13.44", "C 4.34 4.77 14.36", "C 4.18 3.95 15.64", "C 3.08 4.44 16.57", "C 2.94 3.56 17.81", "C 1.84 3.98 18.78", "C 1.74 3.07 20.00", "C 0.64 3.46 20.99", "C 0.57 2.54 22.21", "C -0.54 2.91 23.19", "C -0.59 1.99 24.41", "C -1.71 2.34 25.39", "C -1.76 1.42 26.61", "C -2.87 1.77 27.59", "C -2.94 0.83 28.80", "C -4.04 1.19 29.79", "C -4.12 0.23 30.98", "C -5.21 0.60 31.98", "H 3.95 10.01 11.48", "H 5.28 3.06 13.38", "H 6.43 4.34 13.80", "H 4.60 5.81 14.60", "H 3.37 4.80 13.84", "H 3.96 2.90 15.36", "H 5.14 3.92 16.19", "H 3.27 5.49 16.88", "H 2.11 4.45 16.02", "H 2.76 2.51 17.49", "H 3.91 3.54 18.35", "H 2.01 5.03 19.11", "H 0.86 3.98 18.25", "H 2.72 3.08 20.53", "H 1.59 2.03 19.67", "H -0.34 3.44 20.46", "H 0.79 4.51 21.32", "H 1.55 2.57 22.73", "H 0.44 1.50 21.87", "H -0.41 3.95 23.52", "H -1.52 2.87 22.66", "H -0.72 0.94 24.07", "H 0.38 2.03 24.94", "H -2.68 2.30 24.86", "H -1.59 3.39 25.73", "H -0.78 1.46 27.13", "H -1.89 0.37 26.27", "H -2.74 2.81 27.94", "H -3.85 1.75 27.06", "H -3.08 -0.21 28.44", "H -1.96 0.85 29.32", "H -5.02 1.19 29.26", "H -3.89 2.22 30.16", "H -4.30 -0.80 30.60", "H -3.14 0.20 31.49", "H -5.02 1.60 32.43", "H -6.20 0.64 31.50", "H -5.27 -0.13 32.81", "H 5.66 0.15 9.89", "H 5.69 5.25 9.59", "H 2.52 2.46 9.69"]}, "run_times": ["rev-vdW-DF2 relaxation of a molecule in VASP, with the learned potential PET-MAD-S choosing the steps, 3 runs (61 atoms): 573 to 789 s each on 32 vCPUs (AMD EPYC).", "single points of a molecule in VASP, in rev-vdW-DF2, optB88-vdW, BEEF-vdW (61 atoms): 480 s on 32 vCPUs (AMD EPYC).", "single points of a molecule in VASP, in r²SCAN+rVV10 (61 atoms): 666 s on 32 vCPUs (Intel Xeon).", "search over packings with the learned potential PET-MAD-S and D3, 20 runs (87 to 231 atoms): 1,026 to 4,149 s each on 32 vCPUs (AMD EPYC, Intel Xeon).", "rev-vdW-DF2 relaxation in VASP, with the learned potential PET-MAD-S choosing the steps, 13 runs (72 to 231 atoms): 539 to 4,881 s each on 32 vCPUs (AMD EPYC, Intel Xeon).", "rev-vdW-DF2 relaxation in VASP, with the learned potential PET-MAD-S choosing the steps, 4 runs (24 to 48 atoms): 428 to 1,883 s each on 16 vCPUs (AMD EPYC, Intel Xeon).", "single points in VASP, in rev-vdW-DF2, optB88-vdW, BEEF-vdW, 4 runs (72 to 231 atoms): 447 to 5,551 s each on 32 vCPUs (AMD EPYC).", "single points in VASP, in r²SCAN+rVV10, 6 runs (24 to 231 atoms): 521 to 6,670 s each on 32 vCPUs (AMD EPYC).", "single points in VASP, in rev-vdW-DF2, with spin, 3 runs (85 to 231 atoms): 561 to 3,153 s each on 32 vCPUs (AMD EPYC).", "single points in VASP, in rev-vdW-DF2, optB88-vdW, BEEF-vdW, 2 runs (24 to 48 atoms): 614 to 2,012 s each on 16 vCPUs (AMD EPYC, Intel Xeon).", "search over packings with the learned potential PET-MAD-S and D3, 10 runs (37 to 85 atoms): 183 to 900 s each on 16 vCPUs (AMD EPYC, Intel Xeon)."]}